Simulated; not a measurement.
{"material": "Fm-3m TaC(100) on Pca2₁ ZrO₂(100)", "family": "metals on semiconductors and insulators", "design": {"substrate": "ZrO2 Pca2_1", "film": "TaC", "fit": 1}, "method": "One abrupt interface between two stoichiometric slabs in vacuum, at 0 K, with the film strained to the substrate. Indices are on the axes of each space group's standard setting. Each crystal was relaxed beforehand in r²SCAN+rVV10 in VASP. The learned potential PET-MAD ranked its faces and endings, and with D3 chose the arrangement, and but for magnetic metals and some other magnets set the film's thinning and inner displacements and each slab's far face, which DFT holds as they are. r²SCAN+rVV10 in our DFT code (PAW, 480 eV, dipole correction) relaxed up to 6 Å on each side of the interface, and the same atoms of each slab alone, for up to three pairs of endings. The values are those of the pair with the highest work of separation less the cost of its two cuts, which is the potential's less what the bare slabs gain in DFT. Band edges are those of the unstrained bulk crystals in HSE06, plus any spin–orbit shift from r²SCAN in VASP, lined up by the atoms' potentials in each slab's middle, and followed to the interface along any field there.", "check_against_measurements": {"summary": "The barriers were compared with published measurements on 249 pairs, whatever face was measured and with a pair's two barriers related by its measured gap, and were 0.45 eV off for electrons and 0.53 for holes (root mean square), with the largest misses on wide gaps. Their differences between two substrates under one metal beat predicting none, though for electrons only narrowly without the gaps of over 5 eV, but those between two metals on one substrate didn't: they were 0.44 eV off against 0.38, though 70% of those measured at 0.2 eV or more had the right sign. The works were compared with those of 62 pairs, mostly from liquid drops on ceramics or glass and then raised by 28% (the median by which the solid metals' calculated surface energies exceed their liquids' measured surface tensions), and were 0.76 J/m² too high on average, most of all on nitrides, SiC and diamond, and their differences were worse than predicting none (1.04 against 0.54 J/m²). The dipole is unchecked. Where two metals' barriers were calculated to differ by 0.65 eV or more, the measured difference was typically a third of that, so a ranking of metals is the calculation's, and may not hold in real contacts. The 25 electron barriers that were calculated at 0.6 eV or less, with 1.5 eV or more for holes, were 0.5 eV too low on average. About a fifth of the library was added after this comparison: most of its magnets, ordered alloys and semimetals, every crystal of over 24 atoms, and those with Pr, Nd or a noble gas. Eleven electron barriers with those metals, seven of them Cr's, were then 0.77 eV off, or 0.43 without Cr on BN, which was 2.2 eV too low. Three more were stopped unfinished.", "properties": {"electron barrier": {"bar": "missed, with an error in a change of substrate of 0.63 eV, against a bar of 0.40 and 1.31 for predicting no change", "least_change_taken_as_resolved": "0.65 eV"}, "hole barrier": {"bar": "missed, with an error in a change of substrate of 0.80 eV, against a bar of 0.40 and 1.71 for predicting no change", "least_change_taken_as_resolved": "0.8 eV"}}, "failed": {"a barrier's change between two metals on one substrate": "an error of 0.44 eV, against a bar of 0.40 and 0.38 for predicting no change", "work of separation": "an error in a change of 1.04 J/m², against a bar of 0.45 and 0.54 for predicting no change"}}, "warnings": ["Nothing tests how far the two crystals would react in time, or whether this interface could be grown. Other faces, endings or oxygen contents can give very different values."], "caution": "Some of these results are doubtful; see the notes after them.", "substrate": {"formula": "ZrO2", "space_group": "Pca2_1", "lattice_lengths_A": [5.272, 5.064, 5.085], "face": "(100)", "cells_in_the_ending": 1, "outer_planes_before_relaxing": "O, O at 0.5 Å, Zr at 1.1 Å, Zr at 1.4 Å (the cut goes through a plane of O₂, and leaves it partly filled, with O)", "on_the_relaxed_bare_face": "each element's outermost atom lies at a depth of 0.0 Å for O and 0.9 Å for Zr", "hse06_gap_eV": 5.5, "r2scan_rvv10_gap_without_spin_orbit_coupling_eV": 4.39, "spin_orbit_coupling_included": true, "bare_ionisation_energy_eV": 8.52, "bare_electron_affinity_eV": 3.02}, "film": {"formula": "TaC", "space_group": "Fm-3m", "lattice_lengths_A": [4.455, 4.455, 4.455], "face": "(100)", "cells_in_the_ending": 1, "outer_planes_before_relaxing": "TaC, TaC at 2.2 Å", "on_the_relaxed_bare_face": "each element's outermost atom lies at a depth of 0.0 Å for C and 0.2 Å for Ta", "note": "The lattice lengths are the unstrained crystal's, and the bare levels the strained film's.", "bare_work_function_eV": 3.67}, "fit": "5 cells of TaC(100) on 2 of ZrO₂(100), with [01-3] along [011], in 51.5 Å² and 144 atoms; the film is strained by +2.1% and +1.7% in the plane and −0.3% along its normal", "values": {"electron_barrier_eV": 1.34, "hole_barrier_eV": 4.16, "work_of_separation_J_per_m2": 2.06, "shortest_distance_across_A": 2.07, "interface_dipole_eV": -0.69}, "standard_errors": {}, "definitions": {"electron_barrier_eV": "The substrate's conduction edge less the Fermi level.", "hole_barrier_eV": "The Fermi level less the substrate's valence edge.", "work_of_separation_J_per_m2": "The energy to part the interface into two relaxed slabs, with the film still strained.", "shortest_distance_across_A": "The shortest distance between an atom of the substrate and one of the film.", "interface_dipole_eV": "How far joining raises the film's levels against the substrate's, from where a common vacuum level puts them."}, "search": ["the learned potential PET-MAD, with D3's dispersion, relaxed 32 placings, and has a work of separation of 2.06 J/m² for this one", "ZrO₂ ends, before relaxing and in one cell of its face, in O, O at 0.5 Å, Zr at 1.1 Å, Zr at 1.4 Å (the cut goes through a plane of O₂, and leaves it partly filled, with O)", "TaC ends, before relaxing and in one cell of its face, in TaC, TaC at 2.2 Å"], "other_endings": [], "bonding": "shortest distance across 2.07 Å (Ta–O, the film's atom first); contacts within 1.17 times their covalent radii and 0.7 Å of both atoms' shortest: Ta–O 9.7 per nm² at 2.07–2.31 Å, C–Zr 5.8 per nm² at 2.29–2.56 Å", "structure": {"cell_A": [[5.064, 5.085, 0.0], [-5.064, 5.085, 0.0], [0.0, 0.0, 44.8]], "symbols": "O O Zr Zr O O O O Zr Zr O O O O Zr Zr O O O O Zr Zr O O O O Zr Zr O O O O Zr Zr O O O O Zr Zr O O O O Zr Zr O O O O Zr Zr O O O O Zr Zr O O O O Zr Zr O O O O Zr Zr O O O O Zr Zr O O O O Zr Zr O O Ta C Ta C Ta C Ta C Ta C Ta C Ta C Ta C Ta C Ta C Ta C Ta C Ta C Ta C Ta C Ta C Ta C Ta C Ta C Ta C Ta C Ta C Ta C Ta C Ta C Ta C Ta C Ta C Ta C Ta C", "substrate_atoms": 84, "positions_from_the_learned_potential_A": [[0.03, 8.92, 7.0], [-2.56, 6.23, 7.18], [1.22, 2.55, 7.95], [-1.23, 5.04, 8.11], [2.74, 3.48, 8.81], [0.1, 1.27, 9.06], [0.11, 3.8, 9.6], [-2.3, 5.95, 9.93], [-1.21, 7.63, 10.55], [-3.87, 5.06, 10.84], [2.21, 3.31, 11.43], [-0.18, 6.35, 11.85], [-0.18, 8.89, 12.17], [-2.89, 5.79, 12.64], [1.18, 2.55, 13.18], [-1.18, 5.09, 13.5], [2.89, 3.25, 14.04], [0.19, 1.27, 14.57], [0.19, 3.81, 14.75], [-2.17, 5.79, 15.28], [-1.18, 7.64, 15.81], [-3.88, 5.09, 16.14], [2.17, 3.25, 16.67], [-0.19, 6.36, 17.2], [-0.19, 8.9, 17.39], [-2.89, 5.79, 17.91], [1.18, 2.55, 18.45], [-1.18, 5.09, 18.77], [2.89, 3.25, 19.31], [0.16, 1.26, 19.87], [0.18, 3.8, 19.99], [-2.18, 5.81, 20.58], [-1.14, 7.64, 21.07], [-3.87, 5.05, 21.47], [2.21, 3.39, 21.95], [0.14, 6.49, 22.33], [-0.35, 8.93, 22.65], [-2.74, 5.91, 23.16], [1.46, 2.55, 23.63], [-1.82, 4.07, 24.05], [3.18, 3.44, 24.59], [-0.29, 2.38, 24.7], [0.03, 3.84, 7.0], [2.51, 6.23, 7.18], [1.22, 7.64, 7.95], [3.83, 5.04, 8.11], [-2.32, 3.48, 8.81], [0.1, 6.35, 9.06], [0.11, 8.89, 9.6], [2.77, 5.95, 9.93], [-1.21, 2.54, 10.55], [1.19, 5.06, 10.84], [-2.86, 3.31, 11.43], [-0.18, 1.26, 11.85], [-0.18, 3.8, 12.17], [2.17, 5.79, 12.64], [1.18, 7.64, 13.18], [3.88, 5.09, 13.5], [-2.17, 3.25, 14.04], [0.19, 6.36, 14.57], [0.19, 8.9, 14.75], [2.89, 5.79, 15.28], [-1.18, 2.55, 15.81], [1.18, 5.09, 16.14], [-2.89, 3.25, 16.67], [-0.19, 1.27, 17.2], [-0.19, 3.81, 17.39], [2.17, 5.79, 17.91], [1.18, 7.64, 18.45], [3.88, 5.09, 18.77], [-2.17, 3.25, 19.31], [0.17, 6.34, 19.79], [0.24, 8.88, 20.05], [2.85, 5.86, 20.7], [-1.16, 2.56, 21.08], [1.09, 5.06, 21.29], [-2.7, 3.39, 22.23], [-0.1, 1.27, 22.49], [-0.17, 3.83, 22.62], [2.23, 6.49, 24.42], [0.27, 7.4, 24.15], [4.07, 5.37, 24.22], [-4.0, 4.23, 24.67], [-0.69, 5.59, 24.71], [-2.95, 6.49, 37.59], [0.09, 2.42, 37.8], [3.13, 3.44, 35.47], [-2.95, 6.49, 35.54], [-2.94, 6.49, 33.3], [-0.92, 5.48, 33.3], [3.13, 3.43, 31.07], [-2.94, 6.49, 31.11], [-2.97, 6.5, 28.91], [3.14, 3.44, 28.87], [3.05, 3.38, 26.74], [-2.97, 6.5, 26.57], [4.14, 5.48, 37.59], [2.12, 6.49, 37.8], [0.09, 2.42, 35.47], [4.14, 5.47, 35.54], [4.15, 5.48, 33.3], [-3.96, 4.46, 33.3], [0.1, 2.43, 31.07], [4.14, 5.48, 31.08], [4.17, 5.46, 28.84], [0.06, 2.42, 28.89], [0.1, 2.5, 26.76], [4.14, 5.44, 26.54], [-1.93, 3.44, 37.59], [-3.96, 4.46, 37.8], [-0.92, 5.47, 35.47], [-1.93, 3.44, 35.54], [-1.93, 3.44, 33.3], [0.09, 2.42, 33.3], [-0.92, 5.47, 31.08], [-1.93, 3.43, 31.1], [-1.94, 3.5, 28.87], [-0.91, 5.49, 28.9], [-0.88, 5.51, 26.77], [-1.93, 3.49, 26.57], [0.09, 7.51, 37.59], [3.13, 3.44, 37.8], [-3.96, 4.46, 35.47], [0.09, 7.51, 35.54], [0.09, 7.51, 33.3], [2.12, 6.49, 33.3], [-3.96, 4.47, 31.07], [0.09, 7.51, 31.1], [0.09, 7.5, 28.87], [-3.96, 4.45, 28.88], [-3.9, 4.51, 26.74], [0.13, 7.49, 26.61], [1.1, 4.46, 37.59], [-0.92, 5.47, 37.8], [2.12, 6.49, 35.47], [1.11, 4.46, 35.54], [1.11, 4.46, 33.3], [3.13, 3.44, 33.3], [2.12, 6.49, 31.05], [1.11, 4.46, 31.12], [1.12, 4.42, 28.93], [2.13, 6.5, 28.85], [2.12, 6.43, 26.72], [1.12, 4.45, 26.64]], "relaxed_positions_A": [[0.03, 8.92, 7.0], [-2.56, 6.23, 7.18], [1.22, 2.55, 7.95], [-1.23, 5.04, 8.11], [2.74, 3.48, 8.81], [0.1, 1.27, 9.06], [0.11, 3.8, 9.6], [-2.3, 5.95, 9.93], [-1.21, 7.63, 10.55], [-3.87, 5.06, 10.84], [2.21, 3.31, 11.43], [-0.18, 6.35, 11.85], [-0.18, 8.89, 12.17], [-2.89, 5.79, 12.64], [1.18, 2.55, 13.18], [-1.18, 5.09, 13.5], [2.89, 3.25, 14.04], [0.19, 1.27, 14.57], [0.19, 3.81, 14.75], [-2.17, 5.79, 15.28], [-1.18, 7.64, 15.81], [-3.88, 5.09, 16.14], [2.17, 3.25, 16.67], [-0.19, 6.36, 17.2], [-0.19, 8.9, 17.39], [-2.89, 5.79, 17.91], [1.18, 2.55, 18.45], [-1.18, 5.09, 18.77], [2.89, 3.25, 19.31], [0.18, 1.26, 19.83], [0.19, 3.8, 19.97], [-2.16, 5.79, 20.55], [-1.11, 7.63, 21.09], [-3.85, 5.03, 21.49], [2.23, 3.38, 21.93], [0.17, 6.48, 22.31], [-0.32, 8.92, 22.61], [-2.72, 5.91, 23.14], [1.5, 2.55, 23.64], [-1.8, 4.06, 24.07], [3.22, 3.44, 24.56], [-0.27, 2.38, 24.67], [0.03, 3.84, 7.0], [2.51, 6.23, 7.18], [1.22, 7.64, 7.95], [3.83, 5.04, 8.11], [-2.32, 3.48, 8.81], [0.1, 6.35, 9.06], [0.11, 8.89, 9.6], [2.77, 5.95, 9.93], [-1.21, 2.54, 10.55], [1.19, 5.06, 10.84], [-2.86, 3.31, 11.43], [-0.18, 1.26, 11.85], [-0.18, 3.8, 12.17], [2.17, 5.79, 12.64], [1.18, 7.64, 13.18], [3.88, 5.09, 13.5], [-2.17, 3.25, 14.04], [0.19, 6.36, 14.57], [0.19, 8.9, 14.75], [2.89, 5.79, 15.28], [-1.18, 2.55, 15.81], [1.18, 5.09, 16.14], [-2.89, 3.25, 16.67], [-0.19, 1.27, 17.2], [-0.19, 3.81, 17.39], [2.17, 5.79, 17.91], [1.18, 7.64, 18.45], [3.88, 5.09, 18.77], [-2.17, 3.25, 19.31], [0.18, 6.34, 19.76], [0.25, 8.88, 20.02], [2.87, 5.84, 20.66], [-1.13, 2.55, 21.1], [1.11, 5.05, 21.3], [-2.68, 3.38, 22.21], [-0.08, 1.27, 22.47], [-0.15, 3.83, 22.62], [2.22, 6.5, 24.39], [0.29, 7.39, 24.16], [4.07, 5.39, 24.26], [-3.99, 4.23, 24.63], [-0.68, 5.59, 24.68], [-2.94, 6.51, 37.56], [0.1, 2.44, 37.77], [3.14, 3.45, 35.44], [-2.93, 6.5, 35.52], [-2.93, 6.51, 33.28], [-0.91, 5.49, 33.28], [3.15, 3.45, 31.05], [-2.94, 6.51, 31.08], [-2.94, 6.53, 28.86], [3.16, 3.46, 28.86], [3.08, 3.38, 26.71], [-2.95, 6.5, 26.55], [4.15, 5.49, 37.56], [2.13, 6.51, 37.77], [0.1, 2.44, 35.44], [4.16, 5.49, 35.52], [4.16, 5.49, 33.28], [-3.95, 4.47, 33.28], [0.11, 2.44, 31.05], [4.16, 5.49, 31.06], [4.15, 5.48, 28.82], [0.09, 2.44, 28.87], [0.13, 2.51, 26.73], [4.15, 5.46, 26.54], [-1.92, 3.46, 37.56], [-3.95, 4.47, 37.77], [-0.91, 5.49, 35.44], [-1.92, 3.45, 35.52], [-1.92, 3.46, 33.28], [0.11, 2.44, 33.28], [-0.91, 5.49, 31.05], [-1.92, 3.45, 31.07], [-1.91, 3.5, 28.85], [-0.9, 5.5, 28.88], [-0.89, 5.5, 26.73], [-1.93, 3.49, 26.56], [0.1, 7.53, 37.56], [3.14, 3.45, 37.77], [-3.95, 4.47, 35.44], [0.1, 7.52, 35.52], [0.11, 7.52, 33.28], [2.13, 6.51, 33.28], [-3.94, 4.48, 31.05], [0.11, 7.53, 31.08], [0.12, 7.49, 28.84], [-3.95, 4.47, 28.86], [-3.91, 4.53, 26.69], [0.13, 7.51, 26.6], [1.12, 4.47, 37.56], [-0.91, 5.49, 37.77], [2.13, 6.51, 35.44], [1.12, 4.47, 35.52], [1.12, 4.47, 33.28], [3.14, 3.46, 33.28], [2.13, 6.51, 31.04], [1.12, 4.47, 31.09], [1.12, 4.46, 28.89], [2.14, 6.51, 28.84], [2.14, 6.44, 26.7], [1.14, 4.47, 26.64]], "largest_force_eV_per_A": 0.067}, "notes_on_the_results": {"known_limit": "Against measurements of liquid metals on crystals with a gap, this method's works of separation did worse than predicting no change. They are those of ideal, clean faces, and can be many times the measured ones, above all on diamond, SiC and nitrides. ", "warnings": ["ZrO₂'s bare levels, and so the dipole, are those of its partly filled plane, and may be far from a real surface's. So may the line-up, where the crystals hardly bond.", "The joined cell has rearranged, moving an atom of O in ZrO₂ by 2.1 Å, and another search could end elsewhere."]}, "run_times": ["structure search with the learned potential PET-MAD and D3 (144 atoms): 291 s on 16 vCPUs (AMD EPYC).", "r²SCAN+rVV10 potentials and edges of a bulk crystal in our DFT code (12 atoms): 8 s on 16 vCPUs (Intel Xeon).", "HSE06 band edges of a bulk crystal in our DFT code (12 atoms): 8 s on 16 vCPUs (AMD EPYC).", "r²SCAN+rVV10 relaxation of a slab in our DFT code, 3 runs (60 to 144 atoms): 21 to 216 s each on 16 vCPUs (AMD EPYC, Intel Xeon).", "r²SCAN+rVV10 single point of a slab in our DFT code (144 atoms): 176 s on 60 vCPUs (AMD EPYC).", "r²SCAN+rVV10 single point of a slab in our DFT code, 2 runs (60 to 84 atoms): 55 to 94 s each on 16 vCPUs (AMD EPYC)."]}